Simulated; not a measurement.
{"series": "The size of vanadium on a site of B in crystals with a gap, at the charge 0", "what_changes": "the host", "about": "These values are gathered from the members' own records, and the series may have further members that aren't given here. A pair of members is compared in the methods that have both. The methods disagree on it if two put it in opposite orders, each by more than any stated margin, and it's otherwise too close to tell if one is within that margin. Signs are counted likewise. A percentage is null where the mean size is within the margin. Agreement between methods doesn't show that they're right.", "quantities": [{"quantity": "the relaxation volume, in Å³", "methods_and_checks": ["Plane-wave PAW DFT, from supercells' stresses, with each method on its own lattice. Against measurements, and as a share of their mean size, HSE06 missed the volumes of 12 dopants in Si, Ge, GaAs and diamond by 20% on average, the pressure shifts of 16 levels in Si, Ge, GaAs and InP by 19%, and the traceless dipoles of 6 defects in Si and diamond by 26%, with every clear sign right. Most of those levels' shifts are largely the band's own. No other host was checked, and so no oxide or nitride."], "members": [{"member": "zinc-blende BAs", "HSE06": 17.9, "DD-r²SCAN": 17.9, "r²SCAN": 17.8}, {"member": "zinc-blende BN", "HSE06": 10.9, "DD-r²SCAN": 11.0, "r²SCAN": 11.0}], "agreement": {"margin": 0.7, "all methods": {"on_each_member's_sign": {"agree": 2, "disagree": 0}, "on_each_pair's_order": {"agree": 1, "disagree": 0}}, "DD-r²SCAN against HSE06": {"on_each_member's_sign": {"agree": 2, "disagree": 0}, "on_each_pair's_order": {"agree": 1, "disagree": 0}, "mean_difference": 0.05, "mean_absolute_difference_as_percent_of_the_mean_size": 0.3, "mean_absolute_difference_in_changes_between_members_as_percent_of_their_mean_size": 1.4}, "r²SCAN against HSE06": {"on_each_member's_sign": {"agree": 2, "disagree": 0}, "on_each_pair's_order": {"agree": 1, "disagree": 0}, "mean_difference": 0.0, "mean_absolute_difference_as_percent_of_the_mean_size": 0.7, "mean_absolute_difference_in_changes_between_members_as_percent_of_their_mean_size": 2.9}}}]}